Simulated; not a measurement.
{"series": "Ordered monolayers: R = 11-aminoundecyl; bare Co(0001); 4.76 molecules per nm²", "what_changes": "the head", "about": "These values are gathered from the members' own records, and the series may have further members that aren't given here. A pair of members is compared in the methods that have both. The methods disagree on it if two put it in opposite orders, each by more than any stated margin, and it's otherwise too close to tell if one is within that margin. Signs are counted likewise. A percentage is null where the mean size is within the margin. Agreement between methods doesn't show that they're right.", "quantities": [{"quantity": "the energy of the equation, per molecule, in eV", "methods_and_checks": ["Plane-wave PAW DFT in VASP 6.6.1, at 0 K with no vibrations. rev-vdW-DF2 relaxed the structures, and r²SCAN+rVV10, optB88-vdW and BEEF-vdW are single points on those. These calculations missed our marks against measured monolayers, as their changes of work function are off by 69 to 87%, mostly too negative, and their energies are unchecked. A second, harder search of 55 random layers found a packing over 0.1 eV lower for 3 of them, by up to 0.3 eV (16%). It moved their changes of work function, which depend strongly on the packing, by about 0.14 eV (12%) on average, and by up to 1.6 eV."], "members": [{"member": "R–COOH → RCOO* + ½ H₂", "rev-vdW-DF2": -2.02, "r²SCAN+rVV10": -2.1, "optB88-vdW": -2.53, "BEEF-vdW": -1.55}, {"member": "R–PO(OH)₂ → RPO₃H* + ½ H₂", "rev-vdW-DF2": -2.66, "r²SCAN+rVV10": -2.78, "optB88-vdW": -3.16, "BEEF-vdW": -2.1}, {"member": "R–SH → RS* + ½ H₂", "rev-vdW-DF2": -2.67, "r²SCAN+rVV10": -2.69, "optB88-vdW": -3.01, "BEEF-vdW": -1.89}], "agreement": {"margin": 0.1, "all methods": {"on_each_member's_sign": {"agree": 3, "disagree": 0}, "on_each_pair's_order": {"agree": 2, "disagree": 0, "too_close_to_tell": 1}}, "r²SCAN+rVV10 against rev-vdW-DF2": {"on_each_member's_sign": {"agree": 3, "disagree": 0}, "on_each_pair's_order": {"agree": 2, "disagree": 0, "too_close_to_tell": 1}, "mean_difference": -0.0733, "mean_absolute_difference_as_percent_of_the_mean_size": 3.0, "mean_absolute_difference_in_changes_between_members_as_percent_of_their_mean_size": 15.4}, "optB88-vdW against rev-vdW-DF2": {"on_each_member's_sign": {"agree": 3, "disagree": 0}, "on_each_pair's_order": {"agree": 2, "disagree": 0, "too_close_to_tell": 1}, "mean_difference": -0.45, "mean_absolute_difference_as_percent_of_the_mean_size": 18.4, "mean_absolute_difference_in_changes_between_members_as_percent_of_their_mean_size": 26.2}, "BEEF-vdW against rev-vdW-DF2": {"on_each_member's_sign": {"agree": 3, "disagree": 0}, "on_each_pair's_order": {"agree": 2, "disagree": 0, "too_close_to_tell": 1}, "mean_difference": 0.603, "mean_absolute_difference_as_percent_of_the_mean_size": 24.6, "mean_absolute_difference_in_changes_between_members_as_percent_of_their_mean_size": 47.7}}}, {"quantity": "the change of work function, in eV", "methods_and_checks": ["Plane-wave PAW DFT in VASP 6.6.1, at 0 K with no vibrations. rev-vdW-DF2 relaxed the structures, and r²SCAN+rVV10, optB88-vdW and BEEF-vdW are single points on those. These calculations missed our marks against measured monolayers, as their changes of work function are off by 69 to 87%, mostly too negative, and their energies are unchecked. A second, harder search of 55 random layers found a packing over 0.1 eV lower for 3 of them, by up to 0.3 eV (16%). It moved their changes of work function, which depend strongly on the packing, by about 0.14 eV (12%) on average, and by up to 1.6 eV."], "members": [{"member": "R–COOH → RCOO* + ½ H₂", "rev-vdW-DF2": -2.48, "r²SCAN+rVV10": -2.54, "optB88-vdW": -2.43, "BEEF-vdW": -2.25}, {"member": "R–PO(OH)₂ → RPO₃H* + ½ H₂", "rev-vdW-DF2": -2.16, "r²SCAN+rVV10": -2.2, "optB88-vdW": -2.1, "BEEF-vdW": -1.93}, {"member": "R–SH → RS* + ½ H₂", "rev-vdW-DF2": -1.85, "r²SCAN+rVV10": -1.91, "optB88-vdW": -1.79, "BEEF-vdW": -1.65}], "agreement": {"margin": 0.3, "all methods": {"on_each_member's_sign": {"agree": 3, "disagree": 0}, "on_each_pair's_order": {"agree": 2, "disagree": 0, "too_close_to_tell": 1}}, "r²SCAN+rVV10 against rev-vdW-DF2": {"on_each_member's_sign": {"agree": 3, "disagree": 0}, "on_each_pair's_order": {"agree": 2, "disagree": 0, "too_close_to_tell": 1}, "mean_difference": -0.0533, "mean_absolute_difference_as_percent_of_the_mean_size": 2.5, "mean_absolute_difference_in_changes_between_members_as_percent_of_their_mean_size": 3.2}, "optB88-vdW against rev-vdW-DF2": {"on_each_member's_sign": {"agree": 3, "disagree": 0}, "on_each_pair's_order": {"agree": 3, "disagree": 0}, "mean_difference": 0.0567, "mean_absolute_difference_as_percent_of_the_mean_size": 2.6, "mean_absolute_difference_in_changes_between_members_as_percent_of_their_mean_size": 1.6}, "BEEF-vdW against rev-vdW-DF2": {"on_each_member's_sign": {"agree": 3, "disagree": 0}, "on_each_pair's_order": {"agree": 2, "disagree": 0, "too_close_to_tell": 1}, "mean_difference": 0.22, "mean_absolute_difference_as_percent_of_the_mean_size": 10.2, "mean_absolute_difference_in_changes_between_members_as_percent_of_their_mean_size": 4.8}}}]}